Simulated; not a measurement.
{"formula": "SrPt2SnGe", "space_group": "P4/nmm", "property": "Bader charges", "method": {"name": "r²SCAN, with Bader's analysis of the density", "program": "our DFT code", "known_error": "In our tests on over 100 crystals, our DFT code's and VASP's mean charges of an element differed by 0.01 e in the median, and by about 0.3 e at most, in perchlorates, where our DFT code's match a calculation with all the electrons."}, "notes": ["Sites are numbered by element in the order of the structure's list, and are given only where an element's atoms differ by 0.05 e or more.", "A Bader charge is not an oxidation state: in a salt it's usually smaller, and in an alloy it also counts how the atoms share the space.", "Our own script averages the atoms' charges, and gives any maximum of the density on a bond between two like atoms of a non-metal or metalloid to those atoms.", "Electrons between the atoms, as in an electride, count as an atom's unless the density has a maximum there.", "The values leave out spin–orbit coupling."], "values": {"mean_charges_e": {"Sr": 1.44, "Pt": -1.14, "Sn": 0.48, "Ge": 0.36}, "charges_of_unlike_sites_e": {"Pt1": -0.89, "Pt2": -1.39}, "mean_basin_volumes_Å3": {"Sr": 18.1, "Pt": 25.5, "Sn": 20.9, "Ge": 16.3}}, "structure": {"origin_choice": 2, "cell": {"a": 4.52, "c": 10.395}, "sites": [["Sr", "2c", 0.25, 0.25, 0.2368], ["Pt", "2a", 0.75, 0.25, 0], ["Pt", "2c", 0.25, 0.25, 0.646], ["Sn", "2b", 0.75, 0.25, 0.5], ["Ge", "2c", 0.25, 0.25, 0.8853]], "relaxed_in": "r²SCAN", "starting_structure": "a guess, made by putting other elements into another crystal's structure, and relaxing or resizing it with learned potentials"}, "ground_state": {"method": "r²SCAN", "program": "our DFT code", "energy_above_hull_meV_per_atom": 5, "magnetic_order": "none"}, "run_times": {"this_property": ["Our DFT code, r²SCAN single point with Bader charges (10 atoms, 432 k-points): 37 s on 4 vCPUs (AMD EPYC)."]}}